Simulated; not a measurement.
{"formula": "TaSbF10", "space_group": "P-1", "property": "Bader charges", "method": {"name": "r²SCAN+rVV10, with Bader's analysis of the density", "program": "our DFT code", "known_error": "In our tests on over 100 crystals, our DFT code's and VASP's mean charges of an element differed by 0.01 e in the median, and by about 0.3 e at most, in perchlorates, where our DFT code's match a calculation with all the electrons."}, "notes": ["Sites are numbered by element in the order of the structure's list, and are given only where an element's atoms differ by 0.05 e or more.", "A Bader charge is not an oxidation state: in a salt it's usually smaller, and in an alloy it also counts how the atoms share the space.", "Our own script averages the atoms' charges, and gives any maximum of the density on a bond between two like atoms of a non-metal or metalloid to those atoms.", "The values leave out spin–orbit coupling.", "The remaining notes are on the crystal's structure and ground state.", "The gap of a halide in r²SCAN+rVV10 is typically 25 to 35% too narrow, by our tests."], "caution": "The crystal's structure or ground state is in some doubt; see the notes after the results.", "values": {"mean_charges_e": {"Ta": 3.26, "Sb": 3.41, "F": -0.67}, "charges_of_unlike_sites_e": {"F1": -0.58, "F2": -0.63, "F3": -0.65, "F4": -0.74, "F5": -0.68, "F6": -0.68, "F7": -0.74, "F8": -0.69, "F9": -0.68, "F10": -0.6}, "mean_basin_volumes_Å3": {"Ta": 9.0, "Sb": 8.3, "F": 14.6}}, "structure": {"cell": {"a": 5.563, "b": 7.283, "c": 9.018, "alpha": 86.27, "beta": 72.08, "gamma": 79.37}, "sites": [["Ta", "2i", 0.1703, 0.3708, 0.2168], ["Sb", "2i", 0.4792, 0.2258, 0.6756], ["F", "2i", 0.0158, 0.7821, 0.8334], ["F", "2i", 0.0785, 0.3318, 0.4304], ["F", "2i", 0.2181, 0.5311, 0.0445], ["F", "2i", 0.1726, 0.4281, 0.7135], ["F", "2i", 0.2182, 0.9443, 0.3483], ["F", "2i", 0.283, 0.0619, 0.6421], ["F", "2i", 0.3485, 0.5751, 0.2842], ["F", "2i", 0.3743, 0.1916, 0.8914], ["F", "2i", 0.4326, 0.6917, 0.5305], ["F", "2i", 0.4838, 0.2207, 0.166]], "relaxed_in": "r²SCAN+rVV10", "starting_structure": "a guess, made by putting other elements into another crystal's structure, and relaxing or resizing it with learned potentials"}, "ground_state": {"method": "r²SCAN+rVV10", "program": "our DFT code", "energy_above_hull_meV_per_atom": 2, "magnetic_order": "none"}, "notes_on_the_results": {"notes": ["The basins leave out 5% of the cell, where the density is under 0.001 electrons per bohr³.", "The remaining notes are on the crystal's structure and ground state.", "The crystal's relaxation moved far from the starting structure."]}, "run_times": {"this_property": ["Our DFT code, r²SCAN+rVV10 single point with Bader charges (24 atoms, 120 k-points): 26 s on 16 vCPUs (AMD EPYC)."]}}